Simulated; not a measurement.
{"formula": "CmF3", "space_group": "P6_3/mmc", "property": "magnetic ordering temperature, exchange couplings and magnons", "method": {"name": "r²SCAN fit to collinear orders' energies, with a classical Monte Carlo", "program": "The DFT code and UppASD 6.0.2", "known_error": "Our tests had too few crystals with such spins to give its error."}, "notes": ["These values belong to the calculated collinear order, which may well not be the real one, and another order would have others.", "The couplings are from the energies of collinear orders, with the relaxed crystal held. 17 runs were made, in cells of up to 32 atoms. The k-meshes have 24 to 144 points.", "The Curie–Weiss temperature is much rougher than an ordering temperature, and can have the wrong sign where couplings compete.", "With the same couplings, quantum spins S would have mean-field and Curie–Weiss temperatures (S + 1)/S times as large as these classical ones.", "The remaining notes are on the crystal's structure and ground state.", "Nearly all the compounds of Cm from which the hull is built are copies of like elements' compounds, so a missing competing phase is likelier than usual.", "The gap of a halide in r²SCAN is typically 25 to 35% too narrow, by our tests.", "With spin–orbit coupling a gap in r²SCAN is usually too narrow, so it needn't be nearer the real one than the gap without.", "r²SCAN can choose the wrong magnetic order, or give one to a crystal that really has none."], "caution": "Some of these results are doubtful; see the notes after them.", "values": {"curie_temperature_K": null}, "structure": {"cell": {"a": 4.063, "c": 7.209}, "sites": [["Cm", "2c", "1/3", "2/3", 0.25], ["F", "2b", 0, 0, 0.25], ["F", "4f", "1/3", "2/3", 0.5795]], "relaxed_in": "r²SCAN", "starting_structure": "a guess, made by putting other elements into another crystal's structure, with its cell estimated from like compounds, by learned potentials and a fit to DFT's volumes"}, "ground_state": {"method": "r²SCAN", "program": "dft", "energy_above_hull_meV_per_atom": 34, "magnetic_order": "ferromagnetic", "kind_of_order_is_decided_in_this_method": false}, "notes_on_the_results": {"notes": ["Because of the f moments of Cm, none of the figures below is given as a value.", "They are fitted to E = −Σ J e·e over pairs of unit vectors, so a positive J favours parallel spins. There are 7 couplings, out to 8.1 Å, which take in those of longer bonds. The fit misses the energies by 0.00 meV per spin, where those energies span 0.80 meV per spin. The spins are Cm 7.0 μB, by the orders' net moments. Spin–orbit coupling is left out, and the functional describes the f moments of Cm badly, so what follows may be far from the truth.", "The chief couplings in meV, each with the first atom's number of such neighbours: Cm–Cm +0.10 (6 at 4.06 Å), +0.10 (6 at 4.30 Å), −0.01 (6 at 5.92 Å), 0.00 (6 at 7.04 Å), 0.00 (12 at 7.18 Å), −0.01 (2 at 7.21 Å), 0.00 (6 at 8.13 Å).", "All of one atom's couplings add up to: Cm +1.10 meV.", "In the model this order is stable against every small turn, so no spiral, canting or other order lies lower.", "In a classical Monte Carlo (UppASD) it orders at 3.3 K, against 4.3 K in mean field. The Curie–Weiss temperature is +4.3 K for these classical spins.", "Magnons, by UppASD's linear spin-wave theory without anisotropy: their band is 0.45 meV wide, and the stiffness D of ħω = Dq² is 0.80 meV Å². That is an exchange stiffness A of 0.04 pJ/m.", "The remaining notes are on the crystal's structure and ground state.", "The crystal lies 34 meV per atom above another structure of this formula, one built by analogy with a form of SmF₃, in space group Pnma.", "The magnetic order is undecided, since the lowest states are too close to rank with confidence.", "The gap depends on the order: in r²SCAN and on the same k-points, another state, with opposed spins and no net moment, has a gap that is 0.16 eV wider."]}, "run_times": {"this_property": ["r²SCAN single point, 13 runs (spin-polarised): from 22 s (8 atoms, 144 k-points) to 2.8 min (32 atoms, 24 k-points) on 4 vCPUs (Intel Xeon), summing to 14 min.", "r²SCAN single point, 4 runs (32 atoms, spin-polarised): from 26 s to 69 s (both of those: 36 k-points) on 16 vCPUs (Intel Xeon), summing to 2.9 min.", "UppASD, classical Heisenberg Monte Carlo temperature scan with the model's ground state and spin waves (2 spins and 44 couplings per cell, supercells of some thousands of spins): 15 s on 16 vCPUs (Intel Xeon).", "Together these used 1.8 vCPU-hours."]}}